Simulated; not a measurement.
{"formula": "AgSO4", "space_group": "Pnma", "property": "a calculation that gave no result", "of": {"calculation": "magnetocrystalline anisotropy", "settings": {"functional": "r2SCAN", "self-consistent": false}}, "method": {"name": "magnetocrystalline anisotropy, for the crystal as relaxed in r²SCAN", "program": "dft"}, "notes": ["The remaining notes are on the crystal's structure and ground state.", "r²SCAN can choose the wrong magnetic order, or give one to a crystal that really has none."], "caution": "The crystal's structure or ground state is in some doubt; see the notes after the results.", "structure": {"cell": {"a": 8.721, "b": 7.282, "c": 5.097}, "sites": [["Ag", "4a", 0, 0, 0], ["S", "4c", 0.189, 0.25, 0.461], ["O", "4c", 0.142, 0.25, 0.7343], ["O", "4c", 0.3654, 0.25, 0.4435], ["O", "8d", 0.1411, 0.0796, 0.3286]], "relaxed_in": "r²SCAN", "starting_structure": "a guess, made by putting other elements into another crystal's structure, and relaxing or resizing it with learned potentials"}, "ground_state": {"method": "r²SCAN", "program": "dft", "energy_above_hull_meV_per_atom": 0, "magnetic_order": "antiferromagnetic"}, "notes_on_the_results": {"notes": ["The anisotropy is not settled, since the spins' response to spin–orbit coupling could not be solved in second variation. Self-consistent runs, which don't need that response, weren't made.", "The remaining notes are on the crystal's structure and ground state.", "Without a U, the gap in r²SCAN of a compound with moments on an open d shell can be several times too narrow."]}, "run_times": {"this_calculation": ["r²SCAN single point with force-theorem magnetic anisotropy, stopped by an error (24 atoms, 54 k-points, spin-polarised): 47 s on 16 vCPUs (AMD EPYC).", "r²SCAN single point (24 atoms, 54 k-points, spin-polarised): 25 s on 16 vCPUs (AMD EPYC).", "pymatgen, Ewald sums of magnetic dipoles: 1 s on 4 vCPUs (AMD EPYC).", "Together these used 19 vCPU-minutes."]}}